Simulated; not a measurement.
{"series": "Ordered monolayers: R = 1H,1H,2H,2H-perfluorodecyl; bare GaN(10-10); 2.03 molecules per nm²", "what_changes": "the head", "about": "These values are gathered from the members' own records, and the series may have further members that aren't given here. A pair of members is compared in the methods that have both. The methods disagree on it if two put it in opposite orders, each by more than any stated margin, and it's otherwise too close to tell if one is within that margin. Signs are counted likewise. A percentage is null where the mean size is within the margin. Agreement between methods doesn't show that they're right.", "quantities": [{"quantity": "the energy of the equation, per molecule, in eV", "methods_and_checks": ["Plane-wave PAW DFT in VASP 6.6.1, at 0 K with no vibrations. rev-vdW-DF2 relaxed the structures, and r²SCAN+rVV10, optB88-vdW and BEEF-vdW are single points on those. These calculations missed our marks against measured monolayers, as their changes of work function are off by 69 to 87%, mostly too negative, and their energies are unchecked. A second, harder search of 55 random layers found a packing over 0.1 eV lower for 3 of them, by up to 0.3 eV (16%). It moved their changes of work function, which depend strongly on the packing, by about 0.14 eV (12%) on average, and by up to 1.6 eV."], "members": [{"member": "R–COOH → RCOO* + H*", "rev-vdW-DF2": -4.07, "r²SCAN+rVV10": -4.56, "optB88-vdW": -4.66, "BEEF-vdW": -3.92}, {"member": "R–NH₂ → RNH₂*", "note": "Protons moved as it relaxed. In each cell the molecules have given 1 to the face, where by the equation they give none. The values are of the relaxed structure.", "rev-vdW-DF2": -2.81, "r²SCAN+rVV10": -3.22, "optB88-vdW": -3.35, "BEEF-vdW": -2.63}, {"member": "R–OH → RO* + H*", "rev-vdW-DF2": -3.15, "r²SCAN+rVV10": -3.61, "optB88-vdW": -3.71, "BEEF-vdW": -3.01}, {"member": "R–PO(OH)₂ → RPO₃H* + H*", "note": "Protons moved as it relaxed. In each cell the molecules have given 2 to the face, where by the equation they give 1. The values are of the relaxed structure.", "rev-vdW-DF2": -5.8, "r²SCAN+rVV10": -6.37, "optB88-vdW": -6.38, "BEEF-vdW": -5.63}, {"member": "R–SH → RS* + H*", "rev-vdW-DF2": -3.41, "r²SCAN+rVV10": -3.85, "optB88-vdW": -3.96, "BEEF-vdW": -3.25}, {"member": "R–SO₃H → RSO₃* + H*", "rev-vdW-DF2": -4.45, "r²SCAN+rVV10": -4.98, "optB88-vdW": -5.04, "BEEF-vdW": -4.33}], "agreement": {"margin": 0.1, "all methods": {"on_each_member's_sign": {"agree": 6, "disagree": 0}, "on_each_pair's_order": {"agree": 15, "disagree": 0}}, "r²SCAN+rVV10 against rev-vdW-DF2": {"on_each_member's_sign": {"agree": 6, "disagree": 0}, "on_each_pair's_order": {"agree": 15, "disagree": 0}, "mean_difference": -0.483, "mean_absolute_difference_as_percent_of_the_mean_size": 12.2, "mean_absolute_difference_in_changes_between_members_as_percent_of_their_mean_size": 5.6}, "optB88-vdW against rev-vdW-DF2": {"on_each_member's_sign": {"agree": 6, "disagree": 0}, "on_each_pair's_order": {"agree": 15, "disagree": 0}, "mean_difference": -0.568, "mean_absolute_difference_as_percent_of_the_mean_size": 14.4, "mean_absolute_difference_in_changes_between_members_as_percent_of_their_mean_size": 2.0}, "BEEF-vdW against rev-vdW-DF2": {"on_each_member's_sign": {"agree": 6, "disagree": 0}, "on_each_pair's_order": {"agree": 15, "disagree": 0}, "mean_difference": 0.153, "mean_absolute_difference_as_percent_of_the_mean_size": 3.9, "mean_absolute_difference_in_changes_between_members_as_percent_of_their_mean_size": 2.1}}}, {"quantity": "the change of work function, in eV", "methods_and_checks": ["Plane-wave PAW DFT in VASP 6.6.1, at 0 K with no vibrations. rev-vdW-DF2 relaxed the structures, and r²SCAN+rVV10, optB88-vdW and BEEF-vdW are single points on those. These calculations missed our marks against measured monolayers, as their changes of work function are off by 69 to 87%, mostly too negative, and their energies are unchecked. A second, harder search of 55 random layers found a packing over 0.1 eV lower for 3 of them, by up to 0.3 eV (16%). It moved their changes of work function, which depend strongly on the packing, by about 0.14 eV (12%) on average, and by up to 1.6 eV."], "members": [{"member": "R–COOH → RCOO* + H*", "rev-vdW-DF2": -0.42, "r²SCAN+rVV10": -0.38, "optB88-vdW": -0.41, "BEEF-vdW": -0.35}, {"member": "R–NH₂ → RNH₂*", "note": "Protons moved as it relaxed. In each cell the molecules have given 1 to the face, where by the equation they give none. The values are of the relaxed structure.", "rev-vdW-DF2": -0.32, "r²SCAN+rVV10": -0.27, "optB88-vdW": -0.31, "BEEF-vdW": -0.23}, {"member": "R–OH → RO* + H*", "rev-vdW-DF2": 0.02, "r²SCAN+rVV10": 0.06, "optB88-vdW": 0.03, "BEEF-vdW": 0.1}, {"member": "R–PO(OH)₂ → RPO₃H* + H*", "note": "Protons moved as it relaxed. In each cell the molecules have given 2 to the face, where by the equation they give 1. The values are of the relaxed structure.", "rev-vdW-DF2": 0.59, "r²SCAN+rVV10": 0.69, "optB88-vdW": 0.61, "BEEF-vdW": 0.73}, {"member": "R–SH → RS* + H*", "rev-vdW-DF2": 0.15, "r²SCAN+rVV10": 0.21, "optB88-vdW": 0.16, "BEEF-vdW": 0.23}, {"member": "R–SO₃H → RSO₃* + H*", "rev-vdW-DF2": 0.45, "r²SCAN+rVV10": 0.51, "optB88-vdW": 0.46, "BEEF-vdW": 0.52}], "agreement": {"margin": 0.3, "all methods": {"on_each_member's_sign": {"agree": 3, "disagree": 0, "too_close_to_tell": 3}, "on_each_pair's_order": {"agree": 11, "disagree": 0, "too_close_to_tell": 4}}, "r²SCAN+rVV10 against rev-vdW-DF2": {"on_each_member's_sign": {"agree": 3, "disagree": 0, "too_close_to_tell": 3}, "on_each_pair's_order": {"agree": 11, "disagree": 0, "too_close_to_tell": 4}, "mean_difference": 0.0583, "mean_absolute_difference_as_percent_of_the_mean_size": 17.9, "mean_absolute_difference_in_changes_between_members_as_percent_of_their_mean_size": 4.9}, "optB88-vdW against rev-vdW-DF2": {"on_each_member's_sign": {"agree": 4, "disagree": 0, "too_close_to_tell": 2}, "on_each_pair's_order": {"agree": 11, "disagree": 0, "too_close_to_tell": 4}, "mean_difference": 0.0117, "mean_absolute_difference_as_percent_of_the_mean_size": 3.6, "mean_absolute_difference_in_changes_between_members_as_percent_of_their_mean_size": 0.7}, "BEEF-vdW against rev-vdW-DF2": {"on_each_member's_sign": {"agree": 3, "disagree": 0, "too_close_to_tell": 3}, "on_each_pair's_order": {"agree": 11, "disagree": 0, "too_close_to_tell": 4}, "mean_difference": 0.0883, "mean_absolute_difference_as_percent_of_the_mean_size": 27.2, "mean_absolute_difference_in_changes_between_members_as_percent_of_their_mean_size": 5.5}}}]}